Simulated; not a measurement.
{"formula": "LaRh2Si", "space_group": "Cmcm", "property": "Bader charges", "method": {"name": "r²SCAN, with Bader's analysis of the density", "program": "our DFT code", "known_error": "In our tests on over 100 crystals, our DFT code's and VASP's mean charges of an element differed by 0.01 e in the median, and by about 0.3 e at most, in perchlorates, where our DFT code's match a calculation with all the electrons."}, "notes": ["Sites are numbered by element in the order of the structure's list, and are given only where an element's atoms differ by 0.05 e or more.", "A Bader charge is not an oxidation state: in a salt it's usually smaller, and in an alloy it also counts how the atoms share the space.", "Our own script averages the atoms' charges, and gives any maximum of the density on a bond between two like atoms of a non-metal or metalloid to those atoms.", "Electrons between the atoms, as in an electride, count as an atom's unless the density has a maximum there."], "caution": "The crystal's structure or ground state is in some doubt; see the notes after the results.", "structure": {"cell": {"a": 4.096, "b": 17.99, "c": 4.091}, "sites": [["La", "4c", 0, 0.0971, 0.25], ["Rh", "4c", 0, 0.4509, 0.25], ["Rh", "4c", 0, 0.7506, 0.25], ["Si", "4c", 0, 0.3189, 0.25]], "relaxed_in": "r²SCAN", "starting_structure": "a guess, made by putting other elements into another crystal's structure, and relaxing or resizing it with learned potentials"}, "values": {"mean_charges_e": {"La": 1.56, "Rh": -1.08, "Si": 0.61}, "charges_of_unlike_sites_e": {"Rh1": -1.16, "Rh2": -1.0}, "mean_basin_volumes_Å3": {"La": 20.5, "Rh": 21.1, "Si": 12.6}}, "ground_state": {"method": "r²SCAN", "program": "our DFT code", "energy_above_hull_meV_per_atom": 0, "magnetic_order": "none"}, "notes_on_the_results": {"notes": ["The remaining notes are on the crystal's structure and ground state.", "Learned potentials relaxed some other structures of this formula and put them higher, and DFT didn't calculate them, so one may still be lower."]}, "run_times": {"this_property": ["Our DFT code, r²SCAN single point with Bader charges (8 atoms, 576 k-points): 47 s on 4 vCPUs (AMD EPYC)."]}}